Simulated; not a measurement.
{"material": "amorphous Si₉₂La₈ oxide", "family": "silicate, aluminate and oxynitride glasses", "design": {"Al": 0, "Mg": 0, "Sr": 0, "La": 8, "Y": 0, "Sc": 0, "Ta": 0, "Ti": 0, "nitrogen": 0}, "nominal_atomic_percent": {"Si": 31.08, "La": 2.7, "O": 66.22}, "method": "One small cell of this glass, which a learned potential quenched from the melt. r²SCAN in the DFT code relaxed the atoms without spin, in a cell whose volume the potential had set, and HSE06 was run on the result. A gap lies between a cell's highest filled and lowest empty levels at Γ, so tail and defect states count. The formation energy is from the elements' crystals and O₂ and N₂ molecules, with no correction. The quench is many orders of magnitude faster than any real melt's, and the glass has no hydrogen or pores, so a deposited film may be denser or lighter. This composition may crystallise or unmix when it is really melted.", "check_against_measurements": "None of these values has been checked against measurements.", "atoms_in_the_cell": {"La": 2, "O": 53, "Si": 25}, "shows_crystalline_order": false, "formation_energy_ev_per_atom": -2.953, "r2scan_gap_ev": 4.646, "hse06_gap_ev": 5.689, "relaxation": {"converged": true, "steps": 10, "energy_change_ev": -0.118, "largest_force_left_ev_per_angstrom": 0.032}, "structure_from_the_learned_potential": {"cubic_cell_side_angstrom": 10.706, "positions_angstrom": {"La": [[7.47, 6.336, 7.629], [10.274, 8.423, 1.898]], "O": [[9.982, 8.792, 10.441], [3.91, 0.791, 3.341], [1.681, 6.883, 3.371], [8.118, 6.887, 0.548], [9.405, 7.213, 3.543], [2.516, 0.095, 9.345], [5.428, 3.957, 4.28], [4.947, 6.169, 3.081], [3.509, 6.495, 7.656], [1.358, 1.249, 2.655], [3.502, 4.603, 9.578], [4.34, 4.093, 1.569], [0.887, 5.238, 5.414], [4.381, 4.178, 6.934], [9.691, 3.935, 7.008], [6.965, 3.653, 6.459], [7.289, 4.248, 0.511], [5.054, 1.914, 5.684], [1.704, 4.542, 7.733], [7.329, 1.5, 10.58], [7.405, 5.743, 2.752], [8.439, 1.457, 6.951], [0.826, 4.378, 2.925], [7.241, 9.506, 10.67], [3.242, 9.166, 7.518], [9.218, 9.897, 8.093], [2.699, 0.788, 5.51], [7.679, 6.384, 5.431], [2.992, 7.793, 5.359], [5.405, 7.915, 6.472], [5.473, 3.154, 9.916], [9.181, 4.603, 4.136], [3.073, 4.688, 3.938], [1.049, 0.217, 7.233], [4.958, 10.121, 5.282], [1.075, 2.681, 6.125], [3.946, 8.412, 2.953], [6.345, 8.356, 3.962], [9.817, 10.474, 2.542], [4.997, 0.207, 10.349], [0.037, 0.751, 4.825], [9.755, 2.41, 2.88], [3.259, 2.181, 0.087], [9.53, 4.791, 1.5], [2.904, 10.468, 1.154], [0.89, 8.725, 8.466], [5.858, 7.866, 1.317], [6.747, 0.112, 8.408], [9.349, 7.288, 8.26], [1.866, 9.539, 3.433], [7.916, 3.422, 8.804], [7.424, 9.708, 6.121], [6.342, 7.321, 9.378]], "Si": [[4.48, 4.653, 3.135], [4.191, 0.773, 4.956], [9.998, 8.639, 8.85], [8.05, 5.427, 1.304], [10.532, 1.016, 3.217], [8.409, 6.072, 4.051], [5.424, 3.476, 5.844], [1.605, 5.32, 3.955], [2.553, 0.172, 2.663], [8.301, 3.044, 7.243], [7.052, 3.053, 10.152], [2.637, 8.142, 3.832], [5.377, 7.675, 2.821], [6.108, 9.02, 5.438], [3.772, 7.833, 6.793], [6.866, 7.904, 0.056], [1.18, 1.102, 5.91], [7.992, 10.625, 7.374], [9.973, 3.997, 2.865], [3.283, 4.91, 7.972], [0.601, 4.134, 6.593], [4.111, 3.566, 0.0], [1.926, 9.898, 8.148], [6.577, 0.135, 10.027], [3.44, 0.574, 10.56]]}}, "structure_relaxed_by_dft": {"cubic_cell_side_angstrom": 10.706, "positions_angstrom": {"La": [[7.499, 6.342, 7.689], [10.26, 8.434, 1.929]], "O": [[10.012, 8.748, 10.453], [3.909, 0.779, 3.328], [1.725, 6.865, 3.362], [8.141, 6.929, 0.611], [9.347, 7.147, 3.514], [2.554, 0.114, 9.356], [5.435, 3.969, 4.246], [4.871, 6.208, 3.116], [3.478, 6.515, 7.637], [1.346, 1.233, 2.726], [3.517, 4.623, 9.549], [4.386, 4.136, 1.528], [0.904, 5.216, 5.392], [4.422, 4.226, 6.913], [9.719, 3.87, 6.957], [6.977, 3.575, 6.387], [7.272, 4.366, 0.366], [4.944, 1.949, 5.681], [1.724, 4.5, 7.699], [7.372, 1.561, 10.586], [7.341, 5.675, 2.755], [8.451, 1.414, 6.941], [0.78, 4.415, 2.891], [7.273, 9.561, 0.055], [3.246, 9.2, 7.522], [9.231, 9.875, 8.122], [2.656, 0.644, 5.46], [7.613, 6.32, 5.448], [2.971, 7.835, 5.361], [5.381, 7.935, 6.485], [5.481, 3.148, 9.873], [9.145, 4.574, 4.16], [3.054, 4.611, 3.889], [1.052, 0.275, 7.297], [4.997, 10.152, 5.281], [1.138, 2.663, 6.034], [3.97, 8.482, 2.973], [6.356, 8.345, 3.993], [9.773, 10.485, 2.568], [5.035, 0.257, 10.399], [10.699, 0.695, 4.866], [9.756, 2.391, 2.931], [3.273, 2.218, 0.084], [9.453, 4.725, 1.516], [2.891, 10.508, 1.147], [0.913, 8.734, 8.477], [5.872, 7.871, 1.345], [6.782, 0.11, 8.465], [9.378, 7.27, 8.262], [1.834, 9.502, 3.379], [7.909, 3.419, 8.737], [7.424, 9.661, 6.179], [6.401, 7.417, 9.404]], "Si": [[4.476, 4.668, 3.112], [4.161, 0.759, 4.939], [10.025, 8.618, 8.867], [8.023, 5.449, 1.307], [10.512, 0.99, 3.255], [8.349, 6.026, 4.067], [5.423, 3.484, 5.808], [1.603, 5.305, 3.925], [2.539, 0.161, 2.67], [8.31, 3.004, 7.192], [7.068, 3.087, 10.106], [2.648, 8.144, 3.817], [5.382, 7.698, 2.847], [6.113, 9.017, 5.461], [3.754, 7.864, 6.789], [6.908, 7.956, 0.097], [1.165, 1.062, 5.908], [8.002, 10.597, 7.412], [9.937, 3.981, 2.885], [3.288, 4.925, 7.943], [0.632, 4.089, 6.546], [4.139, 3.586, 10.674], [1.935, 9.925, 8.167], [6.62, 0.176, 10.083], [3.467, 0.61, 10.574]]}}, "run_times": ["a learned potential's quench at 7 K/ps in LAMMPS, 4 melts to a run, 4 runs (400 to 402 atoms): 4,200 to 4,970 s each on 4 vCPUs (AMD EPYC, Intel Xeon).", "a learned potential's quench of 6 small cells in LAMMPS (80 atoms): 212 s on 4 vCPUs (AMD EPYC).", "r²SCAN relaxation, 6 runs (80 atoms): 31 to 112 s each on 16 vCPUs (AMD EPYC, Intel Xeon).", "r²SCAN single point, 6 runs (80 atoms): 5 to 7 s each on 16 vCPUs (AMD EPYC).", "HSE06 single point, 6 runs (80 atoms): 11 to 45 s each on 16 vCPUs (AMD EPYC, Intel Xeon)."]}